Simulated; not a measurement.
{"property": "segregation of a dopant, solute or vacancy to a planar fault", "host": "GaN", "host_structure": "wurtzite", "fault": "I2 stacking fault on (0 0 0 1)", "guest": "Mg on a site of Ga, at a charge of −1", "series": ["Guests on sites of Ga at the I2 stacking fault on (0 0 0 1) in wurtzite GaN"], "definition": "A segregation energy is that of the cell with the guest at a site, less that with it at the reference, 12.6 Å from the fault's middle. A negative one means that the fault binds the guest. The cell has a uniform background of opposite charge, and no free carriers. The record is for this charge alone, which needn't be the stable one. The fault is polar: in r²SCAN an electron's potential energy steps by −0.191 eV across it, as the height rises towards the cation face. So a negative guest lies 0.191 eV higher anywhere below the fault, until free carriers screen the step. Its energies are shifted to count from the crystal on the other side, with the repeated cell's own field taken out. Every method takes r²SCAN's step, so they agree more than they otherwise would.", "method": "r²SCAN, with plane waves and PAW, in a fixed periodic cell of 240 sites, in which the faults lie 26 Å apart and the guest 11.0 Å from its images. The learned potential PET-MAD, which knows no charge, relaxed 24 starts, with the guest or its neighbours pushed off each site. r²SCAN relaxed every atom, from each ideal site, shaken and without symmetry. The plane waves faded out smoothly about a cutoff of 510 eV, with Gaussian smearing of 0.01 eV, and energies are taken to zero width. The k-mesh was 2×2×1, shifted off Γ. The DFT code's search for lower electronic states ran on each final structure, and included magnetic ones. HSE06 and PBEsol repeated the main sites as single points on r²SCAN's structures, at 480 and 480 eV. The structures were scaled by 1.000 for PBEsol, which brings the pure host to that functional's own volume. There is no spin–orbit coupling, and no vibration or temperature. Neighbours are listed out to 2.37 Å, or to 1.22 times the nearest one's distance if that is more.", "known_errors": "No segregation energy has been checked against a measurement. Wider or longer cells moved ten guests' energies by 0.003 eV (3%) on average, and at most by 0.019. A search with about three times the starts, and harder shakes, changed one of 32 cases drawn at random by over 0.01 eV: an interstitial H, by 0.08. None of those guests had a lone pair.", "segregation_energy_on_the_site_nearest_the_fault's_middle_eV": {"r2SCAN": 0.141, "HSE06": 0.138, "PBEsol": 0.14}, "agreement": "The methods agree on the sign. They span 0.003, or 2% of their mean size.", "lowest_site_near_the_fault": {"height_ang": 2.92, "segregation_energy_eV": {"r2SCAN": 0.057, "HSE06": 0.049, "PBEsol": 0.059}}, "sites": [{"height_ang": 0.32, "segregation_energy_eV": {"r2SCAN": 0.141, "HSE06": 0.138, "PBEsol": 0.14}, "r2SCAN": {"without_the_guest": {"stacking": "cubic", "neighbours_ang": "3 N at 1.947, 1 N at 1.954", "bader_charge_e": 1.66}, "neighbours_ang": "3 N at 2.031, 1 N at 2.043", "move_off_the_site_ang": 0.01, "bader_charge_e": 1.69, "gap_on_a_mesh_that_misses_the_band_edges_eV": 2.81}}, {"height_ang": -2.28, "segregation_energy_eV": {"r2SCAN": 0.19, "HSE06": 0.194, "PBEsol": 0.187}, "r2SCAN": {"without_the_guest": {"stacking": "cubic", "neighbours_ang": "3 N at 1.946, 1 N at 1.954", "bader_charge_e": 1.66}, "neighbours_ang": "3 N at 2.033, 1 N at 2.050", "move_off_the_site_ang": 0.01, "bader_charge_e": 1.7, "gap_on_a_mesh_that_misses_the_band_edges_eV": 2.74}}, {"height_ang": 2.92, "segregation_energy_eV": {"r2SCAN": 0.057, "HSE06": 0.049, "PBEsol": 0.059}, "r2SCAN": {"without_the_guest": {"stacking": "hexagonal", "neighbours_ang": "3 N at 1.947, 1 N at 1.952", "bader_charge_e": 1.66}, "neighbours_ang": "3 N at 2.032, 1 N at 2.041", "move_off_the_site_ang": 0.01, "bader_charge_e": 1.69, "gap_on_a_mesh_that_misses_the_band_edges_eV": 2.87}}, {"height_ang": -4.87, "segregation_energy_eV": {"r2SCAN": 0.199}, "r2SCAN": {"without_the_guest": {"stacking": "hexagonal", "neighbours_ang": "3 N at 1.947, 1 N at 1.952", "bader_charge_e": 1.67}, "neighbours_ang": "3 N at 2.033, 1 N at 2.047", "move_off_the_site_ang": 0.01, "bader_charge_e": 1.7, "gap_on_a_mesh_that_misses_the_band_edges_eV": 2.7}}, {"height_ang": 10.69, "segregation_energy_eV": {"r2SCAN": 0.0}, "r2SCAN": {"without_the_guest": {"stacking": "hexagonal", "neighbours_ang": "3 N at 1.946, 1 N at 1.952", "bader_charge_e": 1.67}, "neighbours_ang": "3 N at 2.033, 1 N at 2.048", "move_off_the_site_ang": 0.01, "bader_charge_e": 1.7, "gap_on_a_mesh_that_misses_the_band_edges_eV": 2.76}}, {"height_ang": -12.64, "role": "the reference", "stands_at_eV": 0.191, "r2SCAN": {"without_the_guest": {"stacking": "hexagonal", "neighbours_ang": "3 N at 1.946, 1 N at 1.952", "bader_charge_e": 1.67}, "neighbours_ang": "3 N at 2.033, 1 N at 2.048", "move_off_the_site_ang": 0.01, "bader_charge_e": 1.7, "gap_on_a_mesh_that_misses_the_band_edges_eV": 2.73}}], "clean_fault_r2SCAN": {"energy_mJ_per_m2": 52.3, "expansion_along_the_normal_ang": 0.009, "volume_for_each_site_ang3": 11.38}, "perfect_crystal_r2SCAN": {"space_group": "P6_3mc (186)", "unstrained_cell_to_which_the_indices_refer": {"a_ang": 3.184, "b_ang": 3.184, "c_ang": 5.184, "alpha": 90.0, "beta": 90.0, "gamma": 120.0}, "bulk_modulus_at_fixed_shape_and_sites_GPa": 197, "unstrained_gap_eV": 2.37}, "structures_r2SCAN": {"about": "The atoms are those nearest the guest, in Å from it, with z along the fault's normal.", "cell_ang": [[9.551, -5.514, 0.0], [0.0, 11.029, 0.0], [-1.592, -0.919, 25.93]], "at_a_height_of_0.32_ang": ["Mg 0.000 0.000 0.000", "N -1.660 -0.958 -0.673", "N 0.000 1.917 -0.673", "N 1.660 -0.958 -0.673", "N 0.000 0.000 2.043", "Ga 1.581 0.913 2.595", "Ga 0.000 -1.826 2.595", "Ga -1.581 0.913 2.595", "Ga -1.601 -0.924 -2.583", "Ga 0.000 1.849 -2.583", "Ga 1.601 -0.924 -2.583", "Ga 1.577 2.760 -0.015", "Ga 3.179 -0.014 -0.015", "Ga -1.602 -2.746 -0.015", "Ga 1.602 -2.746 -0.015", "Ga -3.179 -0.014 -0.015", "Ga -1.577 2.760 -0.015"], "at_the_reference": ["Mg 0.000 0.000 0.000", "N -1.667 -0.963 -0.655", "N 1.667 -0.963 -0.655", "N 0.000 1.925 -0.655", "N 0.000 0.000 2.048", "Ga -1.602 -0.925 -2.561", "Ga 1.602 -0.925 -2.561", "Ga 0.000 1.850 -2.561", "Ga -1.579 -0.912 2.603", "Ga 1.579 -0.912 2.603", "Ga 0.000 1.824 2.603", "Ga 1.578 2.763 0.004", "Ga 3.181 -0.015 0.004", "Ga -1.603 -2.748 0.004", "Ga 1.603 -2.748 0.004", "Ga -3.181 -0.015 0.004", "Ga -1.578 2.763 0.004", "N 0.000 0.000 -3.213"]}, "run_times": ["r²SCAN relaxation of the perfect crystal, in the DFT code (4 atoms): 12 s on 8 vCPUs (AMD EPYC).", "r²SCAN relaxation of a fault, with single points of it and of the perfect crystal, in the DFT code, 2 runs (20 to 40 atoms): 42 to 134 s each on 16 vCPUs (AMD EPYC).", "a search of a guest's sites and forms on the learned potential PET-MAD (240 atoms): 123 s on 16 vCPUs (AMD EPYC).", "r²SCAN runs of the wide cell without a guest, in the DFT code, 2 runs (240 atoms): 18 to 125 s each on 16 vCPUs (AMD EPYC).", "r²SCAN relaxation and single point of a guest at one site, in the DFT code, 6 runs (240 atoms): 333 to 382 s each on 16 vCPUs (AMD EPYC).", "HSE06 single points on r²SCAN's structures, in the DFT code (240 atoms): 110 s on one H200.", "PBEsol search for the perfect crystal's volume, in the DFT code (4 atoms): 4 s on 8 vCPUs (AMD EPYC).", "PBEsol single points on r²SCAN's structures, in the DFT code, 4 runs (240 atoms): 139 to 159 s each on 16 vCPUs (AMD EPYC)."]}